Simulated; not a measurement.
{"formula": "RuOF3", "space_group": "P2_12_12_1", "property": "a calculation that gave no result", "of": {"calculation": "magnetocrystalline anisotropy", "settings": {"functional": "r2SCAN", "self-consistent": false}}, "method": {"name": "magnetocrystalline anisotropy, for the crystal as relaxed in r²SCAN", "program": "dft"}, "notes": ["The remaining notes are on the crystal's structure and ground state.", "r²SCAN can choose the wrong magnetic order, or give one to a crystal that really has none."], "caution": "The crystal's structure or ground state is in some doubt; see the notes after the results.", "structure": {"cell": {"a": 4.95, "b": 5.409, "c": 8.999}, "sites": [["Ru", "4a", 0.1444, 0.1319, 0.1419], ["O", "4a", 0.0161, 0.4042, 0.2432], ["F", "4a", 0.0351, 0.8699, 0.7439], ["F", "4a", 0.18, 0.6361, 0.4956], ["F", "4a", 0.2221, 0.1111, 0.5179]], "relaxed_in": "r²SCAN", "starting_structure": "a guess, made by putting other elements into another crystal's structure, and relaxing or resizing it with learned potentials"}, "ground_state": {"method": "r²SCAN", "program": "dft", "energy_above_hull_meV_per_atom": 0, "magnetic_order": "antiferromagnetic"}, "notes_on_the_results": {"notes": ["The anisotropy is not settled, since the spins' response to spin–orbit coupling could not be solved in second variation. Self-consistent runs, which don't need that response, weren't made.", "The remaining notes are on the crystal's structure and ground state.", "Without a U, the gap in r²SCAN of a compound with moments on an open d shell can be several times too narrow.", "The ground state leaves out spin–orbit coupling, which is strong on Ru, and can change or remove the moments, and with them the order and any gap."]}, "run_times": {"this_calculation": ["r²SCAN single point with force-theorem magnetic anisotropy, stopped by an error (20 atoms, 64 k-points, spin-polarised): 69 s on 16 vCPUs (AMD EPYC).", "r²SCAN single point (20 atoms, 64 k-points, spin-polarised): 32 s on 16 vCPUs (AMD EPYC).", "pymatgen, Ewald sums of magnetic dipoles: 1 s on 4 vCPUs (Intel Xeon).", "Together these used 27 vCPU-minutes."]}}